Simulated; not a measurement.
{"material": "R-3m B₆As(01-12) on Pm-3m PbTiO₃(110)", "family": "junctions of semiconductors and insulators", "design": {"substrate": "PbTiO3 Pm-3m", "film": "B6As", "fit": 1}, "method": "One abrupt interface between two stoichiometric slabs in vacuum, at 0 K, with the film strained to the substrate. Indices are on the axes of each space group's standard setting. Each crystal was relaxed beforehand in r²SCAN+rVV10 in VASP. The learned potential PET-MAD ranked its faces and endings, and with D3 chose the arrangement, and but for magnetic metals and some other magnets set the film's thinning and inner displacements and each slab's far face, which DFT holds as they are. r²SCAN+rVV10 in our DFT code (PAW, 480 eV, dipole correction) relaxed up to 6 Å on each side of the interface, and the same atoms of each slab alone, for up to three pairs of endings. The values are those of the pair with the highest work of separation less the cost of its two cuts, which is the potential's less what the bare slabs gain in DFT. Band edges are those of the unstrained bulk crystals in HSE06, plus any spin–orbit shift from r²SCAN in VASP, lined up by the atoms' potentials in each slab's middle, and followed to the interface along any field there.", "check_against_measurements": {"summary": "The valence offsets were compared with published measurements on 103 pairs, whatever face was measured, and the conduction offsets on 40, many of them derived from measured gaps. They were 0.91 and 0.93 eV off (root mean square). Half of the valence offsets were within 0.38 eV, but 19 missed by over 1 eV, and the worst by 3.9 eV. Sorted afterwards, those with a face that is said to be made neutral by a partly filled plane, or with a warning of a field, did no better than predicting no change, and those with a gap of over 6 eV were about 1.2 eV off. The work and the dipole are unchecked. About a fifth of the library was added after this comparison: most of its magnets, ordered alloys and semimetals, every crystal of over 24 atoms, and those with Pr, Nd or a noble gas.", "properties": {"valence offset": {"bar": "missed, with a mean error in a change of 0.92 eV, against a bar of 0.35 and 1.76 for predicting no change", "least_change_taken_as_resolved": "0.95 eV"}, "conduction offset": {"bar": "missed, with a mean error in a change of 0.70 eV, against a bar of 0.35 and 1.42 for predicting no change", "least_change_taken_as_resolved": "0.95 eV"}}}, "warnings": ["Nothing tests how far the two crystals would react in time, or whether this interface could be grown. Other faces, endings or oxygen contents can give very different values."], "caution": "Some of these results are doubtful; see the notes after them.", "substrate": {"formula": "PbTiO3", "space_group": "Pm-3m", "lattice_lengths_A": [3.93, 3.93, 3.93], "face": "(110)", "cells_in_the_ending": 1, "outer_planes_before_relaxing": "O, PbTiO at 1.4 Å, O₂ at 2.8 Å (the cut goes through a plane of O₂, and leaves it partly filled, with O)", "on_the_relaxed_bare_face": "each element's outermost atom lies at a depth of 0.0 Å for O, 0.5 Å for Pb and 1.5 Å for Ti", "hse06_gap_eV": 2.71, "r2scan_rvv10_gap_without_spin_orbit_coupling_eV": 1.91, "spin_orbit_coupling_included": true, "bare_ionisation_energy_eV": 6.8, "bare_electron_affinity_eV": 4.1}, "film": {"formula": "B6As", "space_group": "R-3m", "lattice_lengths_A": [6.13, 6.13, 11.879], "face": "(01-12)", "cells_in_the_ending": 1, "outer_planes_before_relaxing": "B₃, As at 0.6 Å, B₃ at 1.1 Å, B₃ at 1.7 Å", "on_the_relaxed_bare_face": "each element's outermost atom lies at a depth of 0.0 Å for B and 0.2 Å for As", "note": "The lattice lengths are the unstrained crystal's, and the bare levels the strained film's.", "hse06_gap_eV": 3.39, "r2scan_rvv10_gap_without_spin_orbit_coupling_eV": 2.84, "spin_orbit_coupling_included": true, "bare_ionisation_energy_eV": 6.6, "bare_electron_affinity_eV": 3.21}, "fit": "2 cells of B₆As(01-12) on 3 of PbTiO₃(110), with [01-1-1] along [1-10], in 65.5 Å² and 245 atoms; the film is strained by +4.6% and −3.8% in the plane and +0.1% along its normal", "values": {"valence_offset_eV": 1.25, "conduction_offset_eV": 1.93, "work_of_separation_J_per_m2": 3.0, "shortest_distance_across_A": 1.43, "interface_dipole_eV": 1.04, "alignment": "staggered (type II), with the lower conduction edge in PbTiO₃ and the higher valence edge in B₆As"}, "standard_errors": {}, "definitions": {"valence_offset_eV": "The film's valence edge less the substrate's.", "conduction_offset_eV": "The film's conduction edge less the substrate's.", "work_of_separation_J_per_m2": "The energy to part the interface into two relaxed slabs, with the film still strained.", "shortest_distance_across_A": "The shortest distance between an atom of the substrate and one of the film.", "interface_dipole_eV": "How far joining raises the film's levels against the substrate's, from where a common vacuum level puts them."}, "search": ["the learned potential PET-MAD, with D3's dispersion, relaxed 32 placings, and has a work of separation of 3.33 J/m² for this one", "PbTiO₃ ends, before relaxing and in one cell of its face, in O, PbTiO at 1.4 Å, O₂ at 2.8 Å (the cut goes through a plane of O₂, and leaves it partly filled, with O)", "B₆As ends, before relaxing and in one cell of its face, in B₃, As at 0.6 Å, B₃ at 1.1 Å, B₃ at 1.7 Å"], "other_endings": [], "bonding": "shortest distance across 1.43 Å (B–O, the film's atom first); contacts within 1.17 times their covalent radii and 0.7 Å of both atoms' shortest: B–O 6.1 per nm² at 1.43–1.46 Å, B–Pb 3.1 per nm² at 2.45–2.47 Å, As–Pb 3.1 per nm² at 2.81–2.83 Å", "structure": {"cell_A": [[0.0, 5.557, 0.0], [-11.789, 0.0, 0.0], [0.0, 0.0, 53.76]], "symbols": "O Pb Ti O O O Pb Ti O O O Pb Ti O O O Pb Ti O O O Pb Ti O O O Pb Ti O O O Pb Ti O O O Pb Ti O O O Pb Ti O O O Pb Ti O O O Pb Ti O O O Pb Ti O O O Pb Ti O O O Pb Ti O O O Pb Ti O O O Pb Ti O O O Pb Ti O O O Pb Ti O O O Pb Ti O O O Pb Ti O O O Pb Ti O O B B B As B B B B B B As B B B B B B As B B B B B B As B B B B B B As B B B B B B As B B B B B B As B B B B B B As B B B B B B As B B B B B B As B B B B B B As B B B B B B As B B B B B B As B B B B B B As B B B B B B As B B B B B B As B B B B B B As B B B B B B As B B B B B B As B B B B B B As B B B", "substrate_atoms": 105, "positions_from_the_learned_potential_A": [[-5.88, 3.83, 7.38], [-7.84, 4.95, 7.84], [-5.88, 2.84, 9.02], [-7.85, 2.86, 8.84], [-5.89, 1.23, 9.99], [-5.9, 4.08, 10.29], [-7.81, 3.03, 11.71], [-5.81, 0.15, 11.49], [-7.87, 5.51, 11.63], [-5.89, 4.17, 12.95], [-5.89, 1.39, 12.95], [-7.86, 0.0, 14.34], [-5.89, 2.78, 14.34], [-7.86, 2.78, 14.34], [-5.89, 1.39, 15.73], [-5.89, 4.17, 15.73], [-7.86, 2.78, 17.12], [-5.89, 0.0, 17.12], [-7.86, 0.0, 17.12], [-5.89, 4.17, 18.51], [-5.89, 1.39, 18.51], [-7.86, 0.0, 19.9], [-5.89, 2.78, 19.9], [-7.86, 2.78, 19.9], [-5.86, 1.36, 21.33], [-5.86, 4.12, 21.32], [-7.9, 2.96, 22.53], [-5.93, 0.1, 22.71], [-7.82, 5.46, 22.59], [-6.06, 4.03, 24.07], [-6.07, 1.31, 24.19], [-7.84, 0.0, 25.41], [-5.78, 2.82, 25.36], [-7.7, 2.14, 26.37], [-6.07, 4.21, 26.8], [-1.95, 3.83, 7.38], [-3.91, 4.95, 7.84], [-1.95, 2.84, 9.02], [-3.92, 2.86, 8.84], [-1.96, 1.23, 9.99], [-1.97, 4.08, 10.29], [-3.88, 3.03, 11.71], [-1.88, 0.15, 11.49], [-3.94, 5.51, 11.63], [-1.96, 4.17, 12.95], [-1.96, 1.39, 12.95], [-3.93, 0.0, 14.34], [-1.96, 2.78, 14.34], [-3.93, 2.78, 14.34], [-1.96, 1.39, 15.73], [-1.96, 4.17, 15.73], [-3.93, 2.78, 17.12], [-1.96, 0.0, 17.12], [-3.93, 0.0, 17.12], [-1.96, 4.17, 18.51], [-1.96, 1.39, 18.51], [-3.93, 0.0, 19.9], [-1.96, 2.78, 19.9], [-3.93, 2.78, 19.9], [-1.95, 1.3, 21.25], [-1.95, 4.08, 21.39], [-4.0, 2.93, 22.54], [-2.05, 0.0, 22.73], [-3.94, 5.47, 22.68], [-1.94, 4.29, 24.17], [-1.95, 1.49, 23.93], [-3.89, 5.38, 26.31], [-1.98, 2.71, 25.19], [-3.97, 2.84, 25.37], [-1.91, 1.66, 26.76], [-9.81, 3.83, 7.38], [-11.77, 4.95, 7.84], [-9.81, 2.84, 9.02], [-11.78, 2.86, 8.84], [-9.82, 1.23, 9.99], [-9.83, 4.08, 10.29], [-11.74, 3.03, 11.71], [-9.74, 0.15, 11.49], [-0.01, 5.51, 11.63], [-9.82, 4.17, 12.95], [-9.82, 1.39, 12.95], [0.0, 0.0, 14.34], [-9.82, 2.78, 14.34], [0.0, 2.78, 14.34], [-9.82, 1.39, 15.73], [-9.82, 4.17, 15.73], [0.0, 2.78, 17.12], [-9.82, 0.0, 17.12], [0.0, 0.0, 17.12], [-9.82, 4.17, 18.51], [-9.82, 1.39, 18.51], [0.0, 0.0, 19.9], [-9.82, 2.78, 19.9], [0.0, 2.78, 19.9], [-9.82, 1.37, 21.33], [-9.82, 4.14, 21.31], [-0.04, 2.93, 22.53], [-9.9, 0.09, 22.72], [-11.73, 5.5, 22.69], [-9.62, 4.06, 24.05], [-9.59, 1.33, 24.21], [-11.76, 5.4, 26.3], [-9.95, 2.83, 25.33], [-11.73, 2.86, 25.34], [-9.53, 4.15, 26.79], [-7.79, 2.26, 46.38], [-8.6, 0.86, 46.27], [-6.99, 0.86, 46.27], [-10.74, 3.47, 46.22], [-9.24, 2.32, 45.51], [-6.35, 2.32, 45.5], [-7.79, 5.2, 45.2], [-7.8, 3.36, 45.03], [-6.38, 0.7, 44.7], [-9.21, 0.7, 44.7], [-10.74, 5.07, 44.36], [-6.86, 2.2, 43.79], [-8.73, 2.2, 43.79], [-7.8, 0.68, 43.7], [-10.75, 4.16, 42.58], [-5.78, 2.65, 42.5], [-9.81, 2.64, 42.51], [-7.81, 5.24, 41.97], [-6.21, 4.15, 41.55], [-9.4, 4.13, 41.55], [-10.74, 1.51, 41.29], [-10.75, 5.18, 41.05], [-9.38, 2.55, 40.8], [-6.19, 2.57, 40.8], [-7.78, 1.46, 40.37], [-9.81, 4.04, 39.83], [-5.77, 4.05, 39.83], [-10.73, 2.52, 39.75], [-7.8, 0.47, 38.63], [-8.72, 4.51, 38.56], [-6.87, 4.5, 38.55], [-10.75, 1.53, 38.02], [-9.16, 0.45, 37.58], [-6.45, 0.42, 37.58], [-7.79, 3.37, 37.32], [-7.8, 1.48, 37.09], [-6.43, 4.4, 36.83], [-9.14, 4.42, 36.83], [-10.73, 3.32, 36.4], [-6.87, 0.34, 35.86], [-8.72, 0.35, 35.86], [-7.79, 4.38, 35.79], [-10.75, 2.32, 34.66], [-5.77, 0.8, 34.59], [-9.82, 0.8, 34.59], [-7.81, 3.38, 34.05], [-6.21, 2.3, 33.62], [-9.4, 2.28, 33.62], [-10.74, 5.22, 33.36], [-10.75, 3.34, 33.13], [-9.38, 0.7, 32.87], [-6.19, 0.72, 32.87], [-7.78, 5.16, 32.43], [-9.8, 2.19, 31.9], [-5.78, 2.2, 31.9], [-10.73, 0.68, 31.83], [-7.79, 4.16, 30.67], [-8.71, 2.63, 30.6], [-6.86, 2.63, 30.61], [-10.72, 5.26, 30.09], [-9.16, 4.12, 29.64], [-6.42, 4.12, 29.65], [-7.78, 1.47, 29.35], [-7.79, 5.17, 29.14], [-6.42, 2.51, 28.91], [-9.14, 2.5, 28.9], [-4.81, 1.46, 28.42], [-6.87, 4.0, 27.98], [-8.72, 3.97, 27.96], [-7.77, 2.48, 27.79], [-1.9, 2.26, 46.38], [-2.7, 0.86, 46.27], [-1.09, 0.86, 46.27], [-4.85, 3.47, 46.22], [-3.35, 2.32, 45.51], [-0.46, 2.32, 45.5], [-1.9, 5.2, 45.2], [-1.9, 3.36, 45.03], [-0.49, 0.7, 44.7], [-3.31, 0.7, 44.7], [-4.85, 5.07, 44.36], [-0.97, 2.2, 43.79], [-2.83, 2.2, 43.79], [-1.9, 0.68, 43.7], [-4.85, 4.16, 42.58], [-11.67, 2.65, 42.5], [-3.92, 2.64, 42.51], [-1.91, 5.24, 41.97], [-0.31, 4.15, 41.55], [-3.5, 4.13, 41.55], [-4.84, 1.51, 41.29], [-4.85, 5.18, 41.05], [-3.48, 2.55, 40.8], [-0.3, 2.57, 40.8], [-1.89, 1.46, 40.37], [-3.92, 4.04, 39.83], [-11.67, 4.05, 39.83], [-4.84, 2.52, 39.75], [-1.91, 0.47, 38.63], [-2.83, 4.51, 38.56], [-0.98, 4.5, 38.55], [-4.86, 1.53, 38.02], [-3.26, 0.45, 37.58], [-0.55, 0.42, 37.58], [-1.89, 3.37, 37.32], [-1.9, 1.48, 37.09], [-0.54, 4.4, 36.83], [-3.25, 4.42, 36.83], [-4.84, 3.32, 36.4], [-0.97, 0.34, 35.86], [-2.83, 0.35, 35.86], [-1.89, 4.38, 35.79], [-4.86, 2.32, 34.66], [-11.67, 0.8, 34.59], [-3.92, 0.8, 34.59], [-1.91, 3.38, 34.05], [-0.31, 2.3, 33.62], [-3.5, 2.28, 33.62], [-4.84, 5.22, 33.36], [-4.85, 3.34, 33.13], [-3.48, 0.7, 32.87], [-0.3, 0.72, 32.87], [-1.89, 5.18, 32.48], [-3.92, 2.2, 31.92], [-11.66, 2.2, 31.92], [-4.85, 0.68, 31.84], [-1.89, 4.19, 30.77], [-2.82, 2.67, 30.67], [-0.97, 2.67, 30.67], [-4.86, 5.27, 30.1], [-3.27, 4.16, 29.74], [-0.53, 4.16, 29.73], [-1.9, 1.55, 29.48], [-1.9, 5.2, 29.27], [-0.51, 2.6, 28.97], [-3.27, 2.6, 28.97], [-10.76, 1.46, 28.41], [-1.04, 4.1, 28.07], [-2.76, 4.09, 28.08], [-1.9, 2.5, 27.93]], "relaxed_positions_A": [[-5.88, 3.83, 7.38], [-7.84, 4.95, 7.84], [-5.88, 2.84, 9.02], [-7.85, 2.86, 8.84], [-5.89, 1.23, 9.99], [-5.9, 4.08, 10.29], [-7.81, 3.03, 11.71], [-5.81, 0.15, 11.49], [-7.87, 5.51, 11.63], [-5.89, 4.17, 12.95], [-5.89, 1.39, 12.95], [-7.86, 0.0, 14.34], [-5.89, 2.78, 14.34], [-7.86, 2.78, 14.34], [-5.89, 1.39, 15.73], [-5.89, 4.17, 15.73], [-7.86, 2.78, 17.12], [-5.89, 0.0, 17.12], [-7.86, 0.0, 17.12], [-5.89, 4.17, 18.51], [-5.89, 1.39, 18.51], [-7.86, 0.0, 19.9], [-5.89, 2.78, 19.9], [-7.86, 2.78, 19.9], [-5.85, 1.37, 21.31], [-5.86, 4.13, 21.29], [-7.92, 2.87, 22.55], [-5.97, 0.07, 22.71], [-7.82, 5.5, 22.55], [-6.11, 4.02, 24.06], [-6.09, 1.32, 24.16], [-7.85, -0.0, 25.43], [-5.81, 2.82, 25.38], [-7.58, 2.1, 26.41], [-6.06, 4.18, 26.8], [-1.95, 3.83, 7.38], [-3.91, 4.95, 7.84], [-1.95, 2.84, 9.02], [-3.92, 2.86, 8.84], [-1.96, 1.23, 9.99], [-1.97, 4.08, 10.29], [-3.88, 3.03, 11.71], [-1.88, 0.15, 11.49], [-3.94, 5.51, 11.63], [-1.96, 4.17, 12.95], [-1.96, 1.39, 12.95], [-3.93, 0.0, 14.34], [-1.96, 2.78, 14.34], [-3.93, 2.78, 14.34], [-1.96, 1.39, 15.73], [-1.96, 4.17, 15.73], [-3.93, 2.78, 17.12], [-1.96, 0.0, 17.12], [-3.93, 0.0, 17.12], [-1.96, 4.17, 18.51], [-1.96, 1.39, 18.51], [-3.93, 0.0, 19.9], [-1.96, 2.78, 19.9], [-3.93, 2.78, 19.9], [-1.94, 1.35, 21.24], [-1.94, 4.11, 21.36], [-4.03, 2.85, 22.56], [-2.07, -0.04, 22.76], [-3.94, 5.5, 22.66], [-1.94, 4.32, 24.18], [-1.97, 1.55, 23.89], [-3.88, 5.38, 26.3], [-2.03, 2.72, 25.21], [-3.99, 2.83, 25.33], [-1.89, 1.69, 26.75], [-9.81, 3.83, 7.38], [-11.77, 4.95, 7.84], [-9.81, 2.84, 9.02], [-11.78, 2.86, 8.84], [-9.82, 1.23, 9.99], [-9.83, 4.08, 10.29], [-11.74, 3.03, 11.71], [-9.74, 0.15, 11.49], [-0.01, 5.51, 11.63], [-9.82, 4.17, 12.95], [-9.82, 1.39, 12.95], [0.0, 0.0, 14.34], [-9.82, 2.78, 14.34], [0.0, 2.78, 14.34], [-9.82, 1.39, 15.73], [-9.82, 4.17, 15.73], [0.0, 2.78, 17.12], [-9.82, 0.0, 17.12], [0.0, 0.0, 17.12], [-9.82, 4.17, 18.51], [-9.82, 1.39, 18.51], [0.0, 0.0, 19.9], [-9.82, 2.78, 19.9], [0.0, 2.78, 19.9], [-9.82, 1.4, 21.32], [-9.82, 4.17, 21.28], [-0.1, 2.78, 22.55], [-9.91, 0.05, 22.7], [-11.73, 5.57, 22.68], [-9.61, 4.09, 24.02], [-9.55, 1.37, 24.18], [-11.78, 5.41, 26.29], [-9.99, 2.85, 25.3], [-11.74, 2.87, 25.28], [-9.51, 4.07, 26.78], [-7.77, 2.24, 46.41], [-8.57, 0.84, 46.29], [-6.96, 0.84, 46.29], [-10.72, 3.45, 46.25], [-9.22, 2.31, 45.53], [-6.33, 2.31, 45.53], [-7.77, 5.18, 45.23], [-7.77, 3.35, 45.06], [-6.36, 0.68, 44.72], [-9.18, 0.68, 44.73], [-10.72, 5.05, 44.39], [-6.84, 2.18, 43.81], [-8.7, 2.18, 43.82], [-7.77, 0.66, 43.73], [-10.72, 4.14, 42.61], [-5.75, 2.63, 42.53], [-9.79, 2.63, 42.53], [-7.78, 5.22, 42.0], [-6.18, 4.13, 41.57], [-9.37, 4.11, 41.58], [-10.71, 1.49, 41.31], [-10.72, 5.16, 41.08], [-9.35, 2.53, 40.82], [-6.17, 2.55, 40.82], [-7.76, 1.44, 40.39], [-9.79, 4.02, 39.86], [-5.75, 4.03, 39.85], [-10.71, 2.5, 39.78], [-7.78, 0.45, 38.65], [-8.7, 4.49, 38.58], [-6.85, 4.48, 38.58], [-10.73, 1.51, 38.04], [-9.13, 0.43, 37.61], [-6.42, 0.41, 37.61], [-7.76, 3.35, 37.35], [-7.78, 1.46, 37.12], [-6.41, 4.38, 36.86], [-9.12, 4.4, 36.86], [-10.71, 3.3, 36.43], [-6.84, 0.32, 35.89], [-8.7, 0.33, 35.89], [-7.76, 4.36, 35.82], [-10.73, 2.31, 34.69], [-5.75, 0.79, 34.62], [-9.79, 0.78, 34.62], [-7.78, 3.36, 34.08], [-6.18, 2.28, 33.65], [-9.37, 2.26, 33.65], [-10.71, 5.2, 33.39], [-10.72, 3.32, 33.16], [-9.35, 0.68, 32.9], [-6.17, 0.7, 32.9], [-7.76, 5.15, 32.45], [-9.78, 2.18, 31.93], [-5.75, 2.19, 31.93], [-10.71, 0.66, 31.86], [-7.77, 4.15, 30.69], [-8.7, 2.61, 30.62], [-6.84, 2.62, 30.64], [-10.7, 5.25, 30.1], [-9.14, 4.1, 29.65], [-6.39, 4.12, 29.67], [-7.75, 1.46, 29.38], [-7.77, 5.15, 29.15], [-6.39, 2.51, 28.94], [-9.12, 2.48, 28.91], [-4.8, 1.44, 28.42], [-6.84, 3.98, 27.99], [-8.69, 3.93, 27.96], [-7.72, 2.45, 27.81], [-1.88, 2.24, 46.41], [-2.68, 0.84, 46.29], [-1.07, 0.84, 46.29], [-4.82, 3.45, 46.25], [-3.32, 2.31, 45.53], [-0.43, 2.31, 45.53], [-1.88, 5.18, 45.23], [-1.88, 3.35, 45.06], [-0.46, 0.68, 44.72], [-3.29, 0.68, 44.73], [-4.82, 5.05, 44.39], [-0.94, 2.18, 43.81], [-2.81, 2.18, 43.82], [-1.88, 0.66, 43.73], [-4.83, 4.14, 42.61], [-11.65, 2.63, 42.53], [-3.9, 2.63, 42.53], [-1.89, 5.22, 42.0], [-0.29, 4.13, 41.57], [-3.48, 4.11, 41.58], [-4.82, 1.49, 41.31], [-4.83, 5.16, 41.08], [-3.46, 2.53, 40.82], [-0.27, 2.55, 40.82], [-1.86, 1.44, 40.39], [-3.9, 4.02, 39.86], [-11.64, 4.03, 39.85], [-4.81, 2.5, 39.78], [-1.88, 0.45, 38.65], [-2.8, 4.49, 38.58], [-0.95, 4.48, 38.58], [-4.83, 1.51, 38.04], [-3.24, 0.43, 37.61], [-0.53, 0.41, 37.61], [-1.87, 3.35, 37.35], [-1.88, 1.46, 37.12], [-0.51, 4.38, 36.86], [-3.22, 4.4, 36.86], [-4.81, 3.3, 36.43], [-0.95, 0.32, 35.89], [-2.8, 0.33, 35.89], [-1.87, 4.36, 35.82], [-4.83, 2.31, 34.69], [-11.64, 0.79, 34.62], [-3.9, 0.78, 34.62], [-1.89, 3.36, 34.08], [-0.29, 2.28, 33.65], [-3.48, 2.26, 33.65], [-4.82, 5.2, 33.39], [-4.83, 3.32, 33.16], [-3.46, 0.68, 32.9], [-0.27, 0.7, 32.9], [-1.86, 5.16, 32.49], [-3.89, 2.18, 31.94], [-11.64, 2.19, 31.94], [-4.82, 0.66, 31.86], [-1.87, 4.18, 30.77], [-2.81, 2.67, 30.68], [-0.93, 2.66, 30.67], [-4.83, 5.26, 30.11], [-3.25, 4.16, 29.74], [-0.5, 4.16, 29.74], [-1.87, 1.55, 29.48], [-1.88, 5.2, 29.28], [-0.48, 2.58, 28.96], [-3.26, 2.58, 28.97], [-10.73, 1.43, 28.39], [-1.01, 4.08, 28.07], [-2.75, 4.07, 28.07], [-1.88, 2.5, 27.93]], "largest_force_eV_per_A": 0.046}, "notes_on_the_results": {"warnings": ["PbTiO₃'s bare levels, and so the dipole, are those of its partly filled plane, and may be far from a real surface's. So may the line-up, where the crystals hardly bond.", "The joined cell has rearranged, moving an atom of O in PbTiO₃ by 2.5 Å, and another search could end elsewhere.", "The crystals have begun to react or mix, and the values include that. These atoms have lost at least half of their shortest bonds to their own crystal, and are bonded to the other: 1 O of PbTiO₃ (from Ti to B)."]}, "run_times": ["structure search with the learned potential PET-MAD and D3 (245 atoms): 903 s on 16 vCPUs (AMD EPYC).", "r²SCAN+rVV10 potentials and edges of a bulk crystal in our DFT code, 2 runs (5 to 14 atoms): 6 to 7 s each on 16 vCPUs (AMD EPYC).", "HSE06 band edges of a bulk crystal in our DFT code, 2 runs (5 to 14 atoms): 5 to 7 s each on 16 vCPUs (AMD EPYC).", "r²SCAN+rVV10 relaxation of a slab in our DFT code, 3 runs (105 to 245 atoms): 120 to 593 s each on 16 vCPUs (AMD EPYC).", "r²SCAN+rVV10 single point of a slab in our DFT code, 3 runs (105 to 245 atoms): 50 to 201 s each on 16 vCPUs (AMD EPYC)."]}